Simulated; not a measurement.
{"capacitor": "A film of wurtzite AlN (0001), 8 cation planes thick, at the polar bulk's lattice, between Rh(111) electrodes", "model": "It's a periodic stack at 0 K, which starts as one domain with abrupt, coherent interfaces, though the search may move their outermost anions. One slab of the electrode joins the film's top to the next image's bottom, which shorts the capacitor. The cell's area is 25.0 Å², each plane has 3 of the film's cations, and the electrodes are strained onto it. Unless a change is named, the film starts stoichiometric, in whole bilayers. Polarisation is counted from the flat, layered form's, so it points to the metal-polar face.", "method": "Plane-wave PAW DFT in VASP 6.6.1 at 520 eV, with 6 irreducible k-points, Gaussian smearing of 0.15 eV and no spin. For each face the learned potential PET-MAD proposed structures, from a basin-hopping search of the registry and the outermost atoms' places, at one orientation of the electrode. Where it found several low ones, they were ranked by three DFT steps each, in a film of 6 cation planes whose middle was held as in the bulk. The whole stack's atoms and its third cell vector were then relaxed in r²SCAN+rVV10, with PET-MAD proposing the steps. Every other method is a single point on that structure. A barrier is the distance from the Fermi level to the film's band edge, extrapolated to its outermost cations along the straight line of the electrostatic potential at its middle's atoms, whose slope is the field. In a polar (001) fluorite that line is fitted with a tail from each face, which falls to 31% a plane, so its field is the one that the middle would have without the faces' distortions. r²SCAN+rVV10's edges are those of a crystal that repeats the film's middle, on a Γ-centred mesh and without spin–orbit coupling. Each other method's edges are those, moved by its difference from r²SCAN+rVV10 in the bulk. r²SCAN+rVV10, PBEsol, LDA and RPBE, whose gaps are too small, are each self-consistent in the whole stack, as is TASK, whose gap is wider. The values with HSE06's edges keep r²SCAN+rVV10's potential and Fermi level in the stack. Here HSE06 is also self-consistent in the whole stack, electrode included, on a coarser mesh of 2 irreducible k-points. Its difference from r²SCAN+rVV10 on that mesh is added to r²SCAN+rVV10's values on the usual one. A hybrid isn't reliable in metals, so neither HSE06 value is a reference for the other. As a second code, Quantum ESPRESSO 7.5 repeats PBEsol on the same structure and k-points, with PseudoDojo's norm-conserving pseudopotentials at 84 Ry.", "known_errors": "These ideal interfaces miss our marks against measured ones, which are rough, oxidised and full of defects. Our 52 barriers with HSE06's edges are a mean of 0.6 eV (28%) off, counting three that we couldn't calculate as wholly wrong, and their changes between electrodes 0.47 eV (94%), with 71% of signs right. In GaN the Fermi level always came out too near the valence band, by up to 1.2 eV. In our own tests, HSE06 in the whole stack differed from its edges alone by a mean of 0.15 eV, and by up to 0.7 (25%). An electrode twice as thick moved two stacks' barriers by up to 0.07 eV (3%), and Quantum ESPRESSO matched VASP's PBEsol barriers to a mean of 0.01 eV (under 1%). Faces of nearly the same energy can have very different barriers, and the search can miss a lower one. Between HfO₂, Hf₀.₅Zr₀.₅O₂ and ZrO₂ on one electrode, beyond the usual shift between those films, 30% of the barriers differed by over 0.25 eV (14% of their mean), and the worst by 2.5 eV, which can reverse the change on switching. So such a difference may come from the face that was found, and not from the film or electrode.", "numerical_checks": "The relaxation took 4 DFT points, and left a largest force of 0.020 eV/Å. A single point with spin ended with no moment over 0.05 µB. A finer k-mesh moves PBEsol's barriers by up to 0.012 eV (0.3% of its gap), and the voltage across the film from -0.048 to -0.059 V (by 21%).", "the_film's_bulk": {"lattice": "stress-free", "atoms_in_its_cell": 4, "that_cell's_r²SCAN+rVV10_edges_A": [3.101, 3.101, 4.968], "angles_deg": [90.0, 90.0, 120.0], "gaps_eV": {"r²SCAN+rVV10": 4.93, "PBEsol": 4.22, "LDA": 4.32, "RPBE": 4.34, "TASK": 6.01, "HSE06": 5.67}, "the_polar_phase's_r²SCAN+rVV10_polarisation_across_the_film_uC_per_cm2": 135.2, "its_PBEsol_optical_permittivity": 4.7}, "the_electrodes": {"crystal": "fcc Rh", "face": "Rh(111)", "r²SCAN+rVV10_bulk_a_b_c_A": [3.795, 3.795, 3.795], "principal_strains_to_fit_the_film_percent": [0.1, 0.1], "atomic_planes": 5, "atoms_in_its_first_plane": {"Rh": 4}}, "outcome_polarised_upwards": "It stays polar, with 100% of the bulk's polarisation across its middle.", "barriers_at_the_bottom_and_top_eV": {"HSE06's edges on r²SCAN+rVV10's line-up": {"for_electrons": [3.49, 3.41], "for_holes": [2.18, 2.26]}, "r²SCAN+rVV10": {"for_electrons": [3.4, 3.32], "for_holes": [1.53, 1.61]}, "PBEsol": {"for_electrons": [2.85, 2.8], "for_holes": [1.37, 1.42]}, "LDA": {"for_electrons": [2.96, 2.89], "for_holes": [1.36, 1.43]}, "RPBE": {"for_electrons": [2.94, 2.88], "for_holes": [1.4, 1.46]}, "TASK": {"for_electrons": [4.28, 4.18], "for_holes": [1.73, 1.83]}, "HSE06 in the whole stack": {"for_electrons": [3.92, 3.77], "for_holes": [1.75, 1.9]}, "PBEsol in Quantum ESPRESSO": {"for_electrons": [2.84, 2.79], "for_holes": [1.37, 1.42]}}, "upward_field_in_the_film_MV_per_cm": {"r²SCAN+rVV10": -0.5, "PBEsol": -0.3, "LDA": -0.4, "RPBE": -0.3, "TASK": -0.6, "HSE06 in the whole stack": -0.8, "PBEsol in Quantum ESPRESSO": -0.3}, "barriers_on_the_coarser_mesh_eV": {"r²SCAN+rVV10": {"for_electrons": [3.4, 3.37], "for_holes": [1.53, 1.56]}, "HSE06": {"for_electrons": [3.92, 3.83], "for_holes": [1.76, 1.85]}}, "run_times": ["search for an interface's structure with the learned potential PET-MAD, 2 runs (44 atoms): 285 to 322 s each on 32 vCPUs (AMD EPYC).", "first relaxation of a capacitor with the learned potential PET-MAD, 4 runs (56 to 68 atoms): 12 to 20 s each on 8 vCPUs (AMD EPYC, Intel Xeon).", "PBEsol single points of a capacitor, and of a crystal that repeats its film's middle, in Quantum ESPRESSO (68 atoms): 649 s on 32 vCPUs (AMD EPYC)."]}